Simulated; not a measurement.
{"material": "P3₁21 BeF₂(10-10) on F-43m BeSe(110)", "family": "junctions of semiconductors and insulators", "design": {"substrate": "BeSe", "film": "BeF2", "fit": 1}, "method": "One abrupt interface between two stoichiometric slabs in vacuum, at 0 K, with the film strained to the substrate. Indices are on the axes of each space group's standard setting. Each crystal was relaxed beforehand in r²SCAN+rVV10 in VASP. The learned potential PET-MAD ranked its faces and endings, and with D3 chose the arrangement, and but for magnetic metals and some other magnets set the film's thinning and inner displacements and each slab's far face, which DFT holds as they are. r²SCAN+rVV10 in our DFT code (PAW, 480 eV, dipole correction) relaxed up to 6 Å on each side of the interface, and the same atoms of each slab alone, for up to three pairs of endings. The values are those of the pair with the highest work of separation less the cost of its two cuts, which is the potential's less what the bare slabs gain in DFT. Band edges are those of the unstrained bulk crystals in HSE06, plus any spin–orbit shift from r²SCAN in VASP, lined up by the atoms' potentials in each slab's middle, and followed to the interface along any field there.", "check_against_measurements": {"summary": "The valence offsets were compared with published measurements on 103 pairs, whatever face was measured, and the conduction offsets on 40, many of them derived from measured gaps. They were 0.91 and 0.93 eV off (root mean square). Half of the valence offsets were within 0.38 eV, but 19 missed by over 1 eV, and the worst by 3.9 eV. Sorted afterwards, those with a face that is said to be made neutral by a partly filled plane, or with a warning of a field, did no better than predicting no change, and those with a gap of over 6 eV were about 1.2 eV off. The work and the dipole are unchecked. About a fifth of the library was added after this comparison: most of its magnets, ordered alloys and semimetals, every crystal of over 24 atoms, and those with Pr, Nd or a noble gas.", "properties": {"valence offset": {"bar": "missed, with a mean error in a change of 0.92 eV, against a bar of 0.35 and 1.76 for predicting no change", "least_change_taken_as_resolved": "0.95 eV"}, "conduction offset": {"bar": "missed, with a mean error in a change of 0.70 eV, against a bar of 0.35 and 1.42 for predicting no change", "least_change_taken_as_resolved": "0.95 eV"}}}, "known_limit": "Our DFT code often warns that a k-mesh, which is shifted off Γ, lacks the crystal's symmetry. For 107 bulk crystals with that warning, the HSE06 gaps were within 0.1 eV of VASP's. Its effect on the slabs is untested.", "warnings": ["Nothing tests how far the two crystals would react in time, or whether this interface could be grown. Other faces, endings or oxygen contents can give very different values."], "substrate": {"formula": "BeSe", "space_group": "F-43m", "lattice_lengths_A": [5.156, 5.156, 5.156], "face": "(110)", "cells_in_the_ending": 1, "outer_planes_before_relaxing": "BeSe, BeSe at 1.8 Å", "on_the_relaxed_bare_face": "each element's outermost atom lies at a depth of 0.0 Å for Se and 0.5 Å for Be", "hse06_gap_eV": 3.34, "r2scan_rvv10_gap_without_spin_orbit_coupling_eV": 3.06, "spin_orbit_coupling_included": true, "bare_ionisation_energy_eV": 6.39, "bare_electron_affinity_eV": 3.05}, "film": {"formula": "BeF2", "space_group": "P3_121", "lattice_lengths_A": [4.613, 4.613, 5.093], "face": "(10-10)", "cells_in_the_ending": 1, "outer_planes_before_relaxing": "F, BeF at 0.6 Å, BeF at 1.1 Å, F at 1.7 Å", "on_the_relaxed_bare_face": "each element's outermost atom lies at a depth of 0.0 Å for F and 0.7 Å for Be", "note": "The lattice lengths are the unstrained crystal's, and the bare levels the strained film's.", "hse06_gap_eV": 11.07, "r2scan_rvv10_gap_without_spin_orbit_coupling_eV": 9.47, "spin_orbit_coupling_included": false, "bare_ionisation_energy_eV": 12.54, "bare_electron_affinity_eV": 1.48}, "fit": "4 cells of BeF₂(10-10) on 5 of BeSe(110), with [0001] along [001], in 94.0 Å² and 280 atoms; the film is strained by +1.2% and −1.2% in the plane and +0.1% along its normal", "values": {"valence_offset_eV": -5.91, "conduction_offset_eV": 1.82, "work_of_separation_J_per_m2": 1.13, "shortest_distance_across_A": 1.54, "interface_dipole_eV": 0.24, "alignment": "straddling (type I), with the lower conduction edge in BeSe and the higher valence edge in BeSe"}, "standard_errors": {}, "definitions": {"valence_offset_eV": "The film's valence edge less the substrate's.", "conduction_offset_eV": "The film's conduction edge less the substrate's.", "work_of_separation_J_per_m2": "The energy to part the interface into two relaxed slabs, with the film still strained.", "shortest_distance_across_A": "The shortest distance between an atom of the substrate and one of the film.", "interface_dipole_eV": "How far joining raises the film's levels against the substrate's, from where a common vacuum level puts them."}, "search": ["the learned potential PET-MAD, with D3's dispersion, relaxed 32 placings of 2 pairs of endings, and has a work of separation of 1.26 J/m² for this one", "BeSe ends, before relaxing and in one cell of its face, in BeSe, BeSe at 1.8 Å", "BeF₂ ends, before relaxing and in one cell of its face, in F, BeF at 0.6 Å, BeF at 1.1 Å, F at 1.7 Å", "BeF₂ is chiral, and the search may have laid it in either hand"], "other_endings": ["in the same DFT with BeF₂ ending in F, Be at 0.5 Å, F at 1.0 Å, F at 1.6 Å, which ranks 0.19 J/m² behind: valence offset −5.94 eV, conduction offset +1.79 eV, dipole +0.46 eV and work of separation 0.94 J/m², with a bare ionisation energy of 12.79 eV for BeF₂ and F–Be nearest across (its joined cell's furthest atom, of F, moved 1.26 Å; less sure, for a rearranged joined cell)"], "bonding": "shortest distance across 1.54 Å (F–Be, the film's atom first); contacts within 1.17 times their covalent radii and 0.7 Å of both atoms' shortest: F–Be 4.3 per nm² at 1.54–1.55 Å, Be–Se 3.2 per nm² at 2.25–2.31 Å", "structure": {"cell_A": [[0.0, 5.156, 0.0], [-18.227, 0.0, 0.0], [0.0, 0.0, 51.2]], "symbols": "Be Se Be Se Be Se Be Se Be Se Be Se Be Se Be Se Be Se Be Se Be Se Be Se Be Se Be Se Be Se Be Se Be Se Be Se Be Se Be Se Be Se Be Se Be Se Be Se Be Se Be Se Be Se Be Se Be Se Be Se Be Se Be Se Be Se Be Se Be Se Be Se Be Se Be Se Be Se Be Se Be Se Be Se Be Se Be Se Be Se Be Se Be Se Be Se Be Se Be Se F Be F F F Be Be F F F Be F F F Be Be F F F Be F F F Be Be F F F Be F F F Be Be F F F Be F F F Be Be F F F Be F F F Be Be F F F Be F F F Be Be F F F Be F F F Be Be F F F Be F F F Be Be F F F Be F F F Be Be F F F Be F F F Be Be F F F Be F F F Be Be F F F Be F F F Be Be F F F Be F F F Be Be F F F Be F F F Be Be F F F Be F F F Be Be F F F Be F F F Be Be F F F Be F F F Be Be F F F Be F F F Be Be F F F Be F F F Be Be F F", "substrate_atoms": 100, "positions_from_the_learned_potential_A": [[-12.76, 2.21, 7.4], [-14.58, 1.21, 6.85], [-14.58, 0.01, 8.73], [-12.76, 3.87, 8.79], [-12.76, 2.57, 10.62], [-14.58, 1.28, 10.59], [-14.58, 0.0, 12.42], [-12.76, 3.87, 12.42], [-12.76, 2.58, 14.24], [-14.58, 1.29, 14.24], [-14.58, 0.0, 16.06], [-12.76, 3.87, 16.06], [-12.76, 2.58, 17.88], [-14.58, 1.29, 17.88], [-14.58, 0.0, 19.75], [-12.77, 3.85, 19.73], [-12.71, 2.57, 21.62], [-14.56, 1.28, 21.59], [-14.52, 5.08, 23.4], [-12.6, 3.87, 23.45], [-9.11, 2.21, 7.4], [-10.93, 1.21, 6.85], [-10.93, 0.01, 8.73], [-9.11, 3.87, 8.79], [-9.11, 2.57, 10.62], [-10.94, 1.28, 10.59], [-10.94, 0.0, 12.42], [-9.11, 3.87, 12.42], [-9.11, 2.58, 14.24], [-10.94, 1.29, 14.24], [-10.94, 0.0, 16.06], [-9.11, 3.87, 16.06], [-9.11, 2.58, 17.88], [-10.94, 1.29, 17.88], [-10.95, 5.15, 19.69], [-9.12, 3.88, 19.65], [-9.12, 2.58, 21.45], [-10.91, 1.29, 21.47], [-10.72, 5.12, 23.26], [-9.0, 3.77, 23.25], [-5.47, 2.21, 7.4], [-7.29, 1.21, 6.85], [-7.29, 0.01, 8.73], [-5.47, 3.87, 8.79], [-5.47, 2.57, 10.62], [-7.29, 1.28, 10.59], [-7.29, 0.0, 12.42], [-5.47, 3.87, 12.42], [-5.47, 2.58, 14.24], [-7.29, 1.29, 14.24], [-7.29, 0.0, 16.06], [-5.47, 3.87, 16.06], [-5.47, 2.58, 17.88], [-7.29, 1.29, 17.88], [-7.29, 5.14, 19.64], [-5.46, 3.88, 19.64], [-5.45, 2.58, 21.45], [-7.29, 1.32, 21.4], [-7.27, 4.82, 22.73], [-5.53, 3.79, 23.25], [-1.82, 2.21, 7.4], [-3.64, 1.21, 6.85], [-3.64, 0.01, 8.73], [-1.82, 3.87, 8.79], [-1.82, 2.57, 10.62], [-3.64, 1.28, 10.59], [-3.65, 0.0, 12.42], [-1.82, 3.87, 12.42], [-1.82, 2.58, 14.24], [-3.65, 1.29, 14.24], [-3.65, 0.0, 16.06], [-1.82, 3.87, 16.06], [-1.82, 2.58, 17.88], [-3.65, 1.29, 17.88], [-3.63, 5.14, 19.68], [-1.82, 3.85, 19.72], [-1.87, 2.56, 21.57], [-3.68, 1.29, 21.46], [-3.83, 5.14, 23.25], [-2.02, 3.85, 23.37], [-16.4, 2.21, 7.4], [-18.23, 1.21, 6.85], [-18.22, 0.01, 8.73], [-16.4, 3.87, 8.79], [-16.4, 2.57, 10.62], [-18.23, 1.28, 10.59], [-18.23, 0.0, 12.42], [-16.4, 3.87, 12.42], [-16.4, 2.58, 14.24], [-18.23, 1.29, 14.24], [0.0, 0.0, 16.06], [-16.4, 3.87, 16.06], [-16.4, 2.58, 17.88], [-18.23, 1.29, 17.88], [-0.0, 0.0, 19.75], [-16.41, 3.85, 19.75], [-16.41, 2.53, 21.62], [-0.04, 1.27, 21.59], [-0.12, 5.06, 23.42], [-16.44, 3.85, 23.42], [-5.43, 3.77, 44.35], [-1.5, 4.69, 43.5], [-5.53, 0.9, 43.17], [-2.68, 4.31, 42.61], [-3.55, 1.99, 42.02], [-4.99, 1.49, 41.84], [-2.71, 3.18, 41.53], [-5.83, 2.67, 41.31], [-5.03, 0.32, 40.81], [-3.24, 3.78, 40.22], [-4.13, 4.93, 39.68], [-3.23, 0.94, 39.18], [-4.99, 4.37, 38.53], [-5.82, 2.02, 38.04], [-2.69, 1.48, 37.84], [-4.97, 3.2, 37.51], [-3.54, 2.66, 37.31], [-2.71, 0.31, 36.82], [-5.5, 3.75, 36.17], [-1.83, 4.92, 35.68], [-5.5, 0.94, 35.18], [-2.71, 4.37, 34.53], [-3.54, 2.02, 34.04], [-4.97, 1.48, 33.84], [-2.69, 3.2, 33.51], [-5.82, 2.66, 33.31], [-4.99, 0.31, 32.82], [-3.22, 3.75, 32.17], [-4.11, 4.92, 31.68], [-3.22, 0.94, 31.19], [-4.99, 4.37, 30.54], [-5.79, 1.99, 30.2], [-2.64, 1.5, 29.89], [-4.95, 3.14, 29.62], [-3.51, 2.67, 29.37], [-2.6, 0.43, 28.75], [-5.6, 3.51, 28.25], [-1.64, 4.95, 27.73], [-5.0, 0.34, 26.92], [-2.41, 4.64, 26.39], [-3.4, 2.38, 26.21], [-4.54, 1.39, 25.88], [-2.3, 3.3, 25.63], [-5.87, 2.19, 25.74], [-4.05, 0.82, 24.52], [-9.99, 3.77, 44.35], [-6.06, 4.69, 43.5], [-10.09, 0.9, 43.17], [-7.23, 4.31, 42.61], [-8.11, 1.99, 42.02], [-9.54, 1.49, 41.84], [-7.27, 3.18, 41.53], [-10.38, 2.67, 41.31], [-9.59, 0.32, 40.81], [-7.8, 3.78, 40.22], [-8.68, 4.93, 39.68], [-7.79, 0.94, 39.18], [-9.55, 4.37, 38.53], [-10.38, 2.02, 38.04], [-7.25, 1.48, 37.84], [-9.52, 3.2, 37.51], [-8.1, 2.66, 37.31], [-7.27, 0.31, 36.82], [-10.05, 3.75, 36.17], [-6.39, 4.92, 35.68], [-10.06, 0.94, 35.18], [-7.27, 4.37, 34.53], [-8.1, 2.02, 34.04], [-9.53, 1.48, 33.84], [-7.25, 3.2, 33.51], [-10.38, 2.66, 33.31], [-9.55, 0.31, 32.82], [-7.77, 3.75, 32.17], [-8.66, 4.92, 31.68], [-7.78, 0.94, 31.19], [-9.55, 4.37, 30.54], [-10.37, 2.0, 30.08], [-7.2, 1.48, 29.86], [-9.54, 3.19, 29.55], [-8.1, 2.63, 29.3], [-7.01, 0.46, 28.62], [-10.16, 3.7, 28.22], [-6.2, 4.76, 27.61], [-10.12, 0.72, 26.98], [-7.22, 4.18, 26.48], [-8.27, 1.81, 25.71], [-9.82, 1.54, 25.73], [-7.19, 2.85, 25.77], [-10.44, 2.95, 25.71], [-10.45, 0.83, 24.5], [-14.54, 3.77, 44.35], [-10.62, 4.69, 43.5], [-14.65, 0.9, 43.17], [-11.79, 4.31, 42.61], [-12.67, 1.99, 42.02], [-14.1, 1.49, 41.84], [-11.82, 3.18, 41.53], [-14.94, 2.67, 41.31], [-14.15, 0.32, 40.81], [-12.35, 3.78, 40.22], [-13.24, 4.93, 39.68], [-12.35, 0.94, 39.18], [-14.1, 4.37, 38.53], [-14.93, 2.02, 38.04], [-11.8, 1.48, 37.84], [-14.08, 3.2, 37.51], [-12.66, 2.66, 37.31], [-11.83, 0.31, 36.82], [-14.61, 3.75, 36.17], [-10.94, 4.92, 35.68], [-14.61, 0.94, 35.18], [-11.83, 4.37, 34.53], [-12.66, 2.02, 34.04], [-14.08, 1.48, 33.84], [-11.8, 3.2, 33.51], [-14.93, 2.66, 33.31], [-14.11, 0.31, 32.82], [-12.33, 3.75, 32.17], [-13.22, 4.92, 31.68], [-12.34, 0.94, 31.19], [-14.1, 4.37, 30.54], [-14.91, 2.0, 30.1], [-11.81, 1.5, 29.87], [-14.09, 3.19, 29.56], [-12.65, 2.68, 29.32], [-11.84, 0.37, 28.8], [-14.71, 3.7, 28.23], [-11.07, 4.84, 27.67], [-14.51, 0.84, 27.21], [-12.16, 4.32, 26.64], [-12.57, 1.83, 25.96], [-14.07, 1.54, 25.93], [-11.95, 3.2, 25.62], [-14.65, 2.96, 25.73], [-14.53, 0.74, 24.69], [-0.87, 3.77, 44.35], [-15.17, 4.69, 43.5], [-0.98, 0.9, 43.17], [-16.35, 4.31, 42.61], [-17.22, 1.99, 42.02], [-0.43, 1.49, 41.84], [-16.38, 3.18, 41.53], [-1.27, 2.67, 41.31], [-0.48, 0.32, 40.81], [-16.91, 3.78, 40.22], [-17.8, 4.93, 39.68], [-16.9, 0.94, 39.18], [-0.43, 4.37, 38.53], [-1.26, 2.02, 38.04], [-16.36, 1.48, 37.84], [-0.41, 3.2, 37.51], [-17.21, 2.66, 37.31], [-16.38, 0.31, 36.82], [-0.94, 3.75, 36.17], [-15.5, 4.92, 35.68], [-0.94, 0.94, 35.18], [-16.38, 4.37, 34.53], [-17.21, 2.02, 34.04], [-0.41, 1.48, 33.84], [-16.36, 3.2, 33.51], [-1.26, 2.66, 33.31], [-0.43, 0.31, 32.82], [-16.89, 3.75, 32.17], [-17.78, 4.92, 31.68], [-16.89, 0.94, 31.19], [-0.43, 4.37, 30.54], [-1.21, 2.0, 30.16], [-16.34, 1.49, 29.88], [-0.4, 3.17, 29.59], [-17.19, 2.68, 29.33], [-16.37, 0.35, 28.82], [-1.04, 3.65, 28.27], [-15.5, 4.91, 27.72], [-0.5, 0.76, 27.31], [-16.43, 4.46, 26.53], [-16.84, 2.0, 26.12], [-0.05, 1.49, 26.05], [-16.14, 3.27, 25.61], [-0.92, 2.74, 25.87], [-0.18, 0.66, 24.74]], "relaxed_positions_A": [[-12.76, 2.21, 7.4], [-14.58, 1.21, 6.85], [-14.58, 0.01, 8.73], [-12.76, 3.87, 8.79], [-12.76, 2.57, 10.62], [-14.58, 1.28, 10.59], [-14.58, 0.0, 12.42], [-12.76, 3.87, 12.42], [-12.76, 2.58, 14.24], [-14.58, 1.29, 14.24], [-14.58, 0.0, 16.06], [-12.76, 3.87, 16.06], [-12.76, 2.58, 17.88], [-14.58, 1.29, 17.88], [-14.58, 0.01, 19.74], [-12.77, 3.86, 19.75], [-12.72, 2.58, 21.61], [-14.56, 1.29, 21.6], [-14.52, 5.1, 23.41], [-12.6, 3.89, 23.47], [-9.11, 2.21, 7.4], [-10.93, 1.21, 6.85], [-10.93, 0.01, 8.73], [-9.11, 3.87, 8.79], [-9.11, 2.57, 10.62], [-10.94, 1.28, 10.59], [-10.94, 0.0, 12.42], [-9.11, 3.87, 12.42], [-9.11, 2.58, 14.24], [-10.94, 1.29, 14.24], [-10.94, 0.0, 16.06], [-9.11, 3.87, 16.06], [-9.11, 2.58, 17.88], [-10.94, 1.29, 17.88], [-10.96, 5.15, 19.69], [-9.13, 3.88, 19.66], [-9.13, 2.58, 21.45], [-10.92, 1.29, 21.48], [-10.73, 5.15, 23.27], [-9.02, 3.78, 23.27], [-5.47, 2.21, 7.4], [-7.29, 1.21, 6.85], [-7.29, 0.01, 8.73], [-5.47, 3.87, 8.79], [-5.47, 2.57, 10.62], [-7.29, 1.28, 10.59], [-7.29, 0.0, 12.42], [-5.47, 3.87, 12.42], [-5.47, 2.58, 14.24], [-7.29, 1.29, 14.24], [-7.29, 0.0, 16.06], [-5.47, 3.87, 16.06], [-5.47, 2.58, 17.88], [-7.29, 1.29, 17.88], [-7.3, 5.13, 19.63], [-5.47, 3.87, 19.67], [-5.48, 2.57, 21.47], [-7.3, 1.32, 21.4], [-7.3, 4.84, 22.73], [-5.59, 3.78, 23.32], [-1.82, 2.21, 7.4], [-3.64, 1.21, 6.85], [-3.64, 0.01, 8.73], [-1.82, 3.87, 8.79], [-1.82, 2.57, 10.62], [-3.64, 1.28, 10.59], [-3.65, 0.0, 12.42], [-1.82, 3.87, 12.42], [-1.82, 2.58, 14.24], [-3.65, 1.29, 14.24], [-3.65, 0.0, 16.06], [-1.82, 3.87, 16.06], [-1.82, 2.58, 17.88], [-3.65, 1.29, 17.88], [-3.64, 5.15, 19.68], [-1.83, 3.85, 19.73], [-1.89, 2.55, 21.57], [-3.7, 1.28, 21.48], [-3.85, 5.14, 23.28], [-2.03, 3.85, 23.39], [-16.4, 2.21, 7.4], [-18.23, 1.21, 6.85], [-18.22, 0.01, 8.73], [-16.4, 3.87, 8.79], [-16.4, 2.57, 10.62], [-18.23, 1.28, 10.59], [-18.23, 0.0, 12.42], [-16.4, 3.87, 12.42], [-16.4, 2.58, 14.24], [-18.23, 1.29, 14.24], [0.0, 0.0, 16.06], [-16.4, 3.87, 16.06], [-16.4, 2.58, 17.88], [-18.23, 1.29, 17.88], [-0.01, 0.0, 19.74], [-16.41, 3.85, 19.76], [-16.42, 2.54, 21.62], [-0.04, 1.27, 21.61], [-0.13, 5.08, 23.42], [-16.45, 3.86, 23.44], [-5.41, 3.77, 44.34], [-1.49, 4.69, 43.49], [-5.52, 0.91, 43.16], [-2.66, 4.32, 42.6], [-3.53, 2.0, 42.01], [-4.97, 1.5, 41.83], [-2.69, 3.19, 41.52], [-5.81, 2.68, 41.3], [-5.02, 0.33, 40.8], [-3.22, 3.79, 40.21], [-4.11, 4.94, 39.67], [-3.21, 0.95, 39.17], [-4.97, 4.38, 38.52], [-5.8, 2.03, 38.03], [-2.67, 1.48, 37.83], [-4.95, 3.21, 37.5], [-3.52, 2.66, 37.3], [-2.7, 0.31, 36.81], [-5.48, 3.76, 36.16], [-1.81, 4.93, 35.67], [-5.48, 0.94, 35.18], [-2.69, 4.38, 34.52], [-3.52, 2.03, 34.03], [-4.95, 1.48, 33.83], [-2.67, 3.21, 33.5], [-5.8, 2.66, 33.3], [-4.97, 0.31, 32.81], [-3.2, 3.76, 32.16], [-4.09, 4.93, 31.67], [-3.2, 0.94, 31.18], [-4.97, 4.38, 30.53], [-5.77, 2.0, 30.19], [-2.62, 1.5, 29.86], [-4.94, 3.15, 29.59], [-3.5, 2.68, 29.37], [-2.59, 0.42, 28.76], [-5.6, 3.52, 28.25], [-1.63, 4.97, 27.7], [-4.95, 0.36, 26.98], [-2.4, 4.65, 26.39], [-3.37, 2.39, 26.24], [-4.52, 1.41, 25.9], [-2.28, 3.32, 25.6], [-5.85, 2.19, 25.79], [-4.04, 0.82, 24.56], [-9.97, 3.77, 44.34], [-6.04, 4.69, 43.49], [-10.07, 0.91, 43.16], [-7.22, 4.32, 42.6], [-8.09, 2.0, 42.01], [-9.53, 1.5, 41.83], [-7.25, 3.19, 41.52], [-10.37, 2.68, 41.3], [-9.57, 0.33, 40.8], [-7.78, 3.79, 40.21], [-8.67, 4.94, 39.67], [-7.77, 0.95, 39.17], [-9.53, 4.38, 38.52], [-10.36, 2.03, 38.03], [-7.23, 1.48, 37.83], [-9.51, 3.21, 37.5], [-8.08, 2.66, 37.3], [-7.25, 0.31, 36.81], [-10.04, 3.76, 36.16], [-6.37, 4.93, 35.67], [-10.04, 0.94, 35.18], [-7.25, 4.38, 34.52], [-8.08, 2.03, 34.03], [-9.51, 1.48, 33.83], [-7.23, 3.21, 33.5], [-10.36, 2.66, 33.3], [-9.53, 0.31, 32.81], [-7.76, 3.76, 32.16], [-8.65, 4.93, 31.67], [-7.76, 0.94, 31.18], [-9.53, 4.38, 30.53], [-10.35, 2.02, 30.08], [-7.18, 1.47, 29.82], [-9.52, 3.2, 29.52], [-8.08, 2.64, 29.31], [-7.01, 0.44, 28.63], [-10.15, 3.73, 28.21], [-6.2, 4.77, 27.56], [-10.08, 0.76, 26.99], [-7.16, 4.22, 26.41], [-8.24, 1.89, 25.67], [-9.78, 1.59, 25.71], [-7.13, 2.93, 25.57], [-10.44, 2.98, 25.72], [-10.45, 0.86, 24.53], [-14.53, 3.77, 44.34], [-10.6, 4.69, 43.49], [-14.63, 0.91, 43.16], [-11.77, 4.32, 42.6], [-12.65, 2.0, 42.01], [-14.08, 1.5, 41.83], [-11.8, 3.19, 41.52], [-14.92, 2.68, 41.3], [-14.13, 0.33, 40.8], [-12.34, 3.79, 40.21], [-13.22, 4.94, 39.67], [-12.33, 0.95, 39.17], [-14.09, 4.38, 38.52], [-14.92, 2.03, 38.03], [-11.79, 1.48, 37.83], [-14.06, 3.21, 37.5], [-12.64, 2.66, 37.3], [-11.81, 0.31, 36.81], [-14.59, 3.76, 36.16], [-10.93, 4.93, 35.67], [-14.6, 0.94, 35.18], [-11.81, 4.38, 34.52], [-12.64, 2.03, 34.03], [-14.06, 1.48, 33.83], [-11.79, 3.21, 33.5], [-14.92, 2.66, 33.3], [-14.09, 0.31, 32.81], [-12.31, 3.76, 32.16], [-13.2, 4.93, 31.67], [-12.32, 0.94, 31.18], [-14.09, 4.38, 30.53], [-14.89, 2.01, 30.1], [-11.78, 1.5, 29.84], [-14.07, 3.2, 29.54], [-12.63, 2.69, 29.32], [-11.81, 0.37, 28.8], [-14.7, 3.71, 28.23], [-11.04, 4.88, 27.63], [-14.51, 0.86, 27.23], [-12.14, 4.35, 26.64], [-12.57, 1.88, 26.01], [-14.06, 1.56, 25.94], [-11.95, 3.23, 25.58], [-14.66, 2.98, 25.76], [-14.52, 0.75, 24.72], [-0.85, 3.77, 44.34], [-15.16, 4.69, 43.49], [-0.96, 0.91, 43.16], [-16.33, 4.32, 42.6], [-17.21, 2.0, 42.01], [-0.41, 1.5, 41.83], [-16.36, 3.19, 41.52], [-1.25, 2.68, 41.3], [-0.46, 0.33, 40.8], [-16.89, 3.79, 40.21], [-17.78, 4.94, 39.67], [-16.89, 0.95, 39.17], [-0.42, 4.38, 38.52], [-1.25, 2.03, 38.03], [-16.34, 1.48, 37.83], [-0.39, 3.21, 37.5], [-17.19, 2.66, 37.3], [-16.37, 0.31, 36.81], [-0.92, 3.76, 36.16], [-15.48, 4.93, 35.67], [-0.93, 0.94, 35.18], [-16.36, 4.38, 34.52], [-17.19, 2.03, 34.03], [-0.39, 1.48, 33.83], [-16.34, 3.21, 33.5], [-1.25, 2.66, 33.3], [-0.42, 0.31, 32.81], [-16.87, 3.76, 32.16], [-17.76, 4.93, 31.67], [-16.87, 0.94, 31.18], [-0.42, 4.38, 30.53], [-1.2, 2.01, 30.16], [-16.32, 1.5, 29.86], [-0.38, 3.18, 29.56], [-17.17, 2.68, 29.34], [-16.36, 0.35, 28.83], [-1.03, 3.66, 28.27], [-15.5, 4.92, 27.7], [-0.49, 0.79, 27.34], [-16.44, 4.46, 26.54], [-16.83, 2.01, 26.14], [-0.04, 1.5, 26.04], [-16.15, 3.28, 25.59], [-0.9, 2.76, 25.89], [-0.2, 0.66, 24.77]], "largest_force_eV_per_A": 0.069}, "run_times": ["structure search with the learned potential PET-MAD and D3 (280 atoms): 1,076 s on 16 vCPUs (AMD EPYC).", "r²SCAN+rVV10 potentials and edges of a bulk crystal in our DFT code, 2 runs (2 to 9 atoms): 5 s each on 16 vCPUs (AMD EPYC, Intel Xeon).", "HSE06 band edges of a bulk crystal in our DFT code, 2 runs (2 to 9 atoms): 9 s each on 16 vCPUs (AMD EPYC).", "r²SCAN+rVV10 relaxation of a slab in our DFT code, 5 runs (100 to 280 atoms): 292 to 1,990 s each on 16 vCPUs (AMD EPYC, Intel Xeon).", "r²SCAN+rVV10 single point of a slab in our DFT code, 5 runs (100 to 280 atoms): 73 to 278 s each on 16 vCPUs (AMD EPYC, Intel Xeon)."]}